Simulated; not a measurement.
{"formula": "Ra2CaSeO6", "space_group": "Fm-3m", "property": "orbital make-up of the electronic states", "method": {"name": "r²SCAN, with Löwdin's projections of the states", "program": "our DFT code", "known_error": "In our tests on 61 crystals, our DFT code and VASP agreed within 0.05 eV on a centre and 1 point on a share nine times in ten, but another choice of orbitals often changes a share by 10 to 60% of itself, and typically moves a centre by 0.1 eV, or by 0.3 for an early metal's d and 0.7 for a metal's p."}, "notes": ["Our DFT code projects the states on free atoms' orbitals, made orthogonal by Löwdin's method, and our own script averages over energy, so counts and shares are approximate.", "A shell's centre is the mean energy of the middle 80% of its filled states, over all its element's atoms, and its marks are the means around their 10% and 90% points. Its count includes its share of the bonds, so a formally empty shell has one too.", "What a shell has below the lowest energy that is counted, as in the 2s bands of N, O and F, is left out, so its count can be short.", "Energies are from the valence-band top, and states are counted down to −12 eV. A shell may have gaps between its marks, so its centre is a mean and needn't be a level. Weight in a distant band can pull a mark far out, and the centre too.", "The shares of the highest filled and the lowest empty state are means over any states that are degenerate with them. Those within 0.3 eV can differ, since a flatter band nearby can outweigh that state.", "The empty d shells of Ra and Ca are projected on for the shares, and not for the counts.", "The d shells of Ra and Ca are wide enough to take in part of the neighbours' states, so their weight in the filled states can be too high.", "These states are calculated without spin–orbit coupling, which would split Se 4p.", "The remaining notes are on the crystal's structure and ground state.", "Nearly all the compounds of Ra from which the hull is built are copies of like elements' compounds, so a missing competing phase is likelier than usual.", "The gap in r²SCAN is typically 20 to 30% too narrow, by our tests."], "caution": "Some of these results are doubtful; see the notes after them.", "values": {"filled_shells": {"Se 4p": {"electrons_per_atom": 1.4, "centre_eV": -5.71, "lower_mark_eV": -6.0, "upper_mark_eV": -5.5}, "O 2p": {"electrons_per_atom": 5.2, "centre_eV": -1.91, "lower_mark_eV": -5.8, "upper_mark_eV": -0.3}}, "shares_within_0.3_eV_of_the_valence_band_top_percent": {"O 2p": 96, "Ra 6d": 2, "the rest": 2}, "shares_within_0.3_eV_of_the_conduction_band_bottom_percent": {"O 2p": 46, "the rest": 54}, "shares_of_the_highest_filled_state_percent": {"O 2p": 99, "the rest": 1}, "shares_of_the_lowest_empty_state_percent": {"O 2p": 42, "the rest": 58}}, "structure": {"cell": {"a": 8.329}, "sites": [["Ra", "8c", 0.25, 0.25, 0.25], ["Ca", "4a", 0, 0, 0], ["Se", "4b", 0.5, 0.5, 0.5], ["O", "24e", 0.2802, 0, 0]], "relaxed_in": "r²SCAN", "starting_structure": "a guess, made by putting other elements into another crystal's structure, with its cell estimated from like compounds, by learned potentials and a fit to DFT's volumes"}, "ground_state": {"method": "r²SCAN", "program": "our DFT code", "energy_above_hull_meV_per_atom": 0, "magnetic_order": "none"}, "notes_on_the_results": {"notes": ["The rest of the states lies in shells that aren't named, such as most elements' outer s, or in no orbital, as between the atoms. At the conduction-band bottom it is so large that the named shells are a poor description. Most metals' empty p shells aren't projected on, so their neighbours' counts and shares take in part of that weight."]}, "run_times": {"this_property": ["Our DFT code, r²SCAN single point with density of states, 2 runs (10 atoms, 5×5×5 k-mesh, 12×12×12 k-mesh for the density of states): 5 to 6 s each on 16 vCPUs.", "Of these, the runs added for the analysis of the shells (methods run: r²SCAN) used 80 vCPU-seconds.", "Of these, the runs added for the analysis of the band edges (methods run: r²SCAN) used 96 vCPU-seconds.", "A calculation may also rest on runs that weren't added for it."]}}